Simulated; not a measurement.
{"reaction": "SiCl(CH3)(OH)2 + H2O → SiCl(OH)3 + CH4", "what": "Protolysis in the gas: the OH of H2O takes the place of CH3 on Si, and that leaves with its H.", "about": "One reaction of two uncharged molecules in the gas. The first is a precursor for atomic layer or chemical vapour deposition, a fragment of one or the product of its earlier exchanges, and the other a co-reactant, etchant, by-product or radical that it may meet. Such reactions run where doses overlap, and are only analogues of those on a surface. The reaction was listed by rule, so the same pair may react faster in another way, and its molecules may never have been made. Each is taken as a monomer, though some, such as BH3 and many of Al's, dimerise. Formulas show which atoms are joined, and no multiple bonds.", "method": {"program": "PySCF 2.15.1, in Gaussian basis sets with density fitting. Elements beyond Kr have scalar-relativistic core potentials, and lighter ones no relativity.", "search": "The learned potential OrbMol-v2 searched each molecule's shapes, conformers and spins. It sought the path from random guesses with the bonds half made, and by drawing the free molecules together, and followed each saddle down on both sides. Isomers of one complex are taken to interconvert freely.", "structures": "The lowest few forms of each molecule and the lowest path's saddles were relaxed in ωB97X-D3(BJ), in def2-TZVP with def2-SVP on C and H. So were that path's intermediates, and the reactants' complex and the deepest one where the potential binds them by over 34 kJ/mol, in one whole spin. That functional also gave the harmonic vibrations (by finite differences), the dipoles, the Mayer bond orders and the Hirshfeld charges, whose free atoms are spherical, spin-restricted Hartree–Fock ones.", "energies": "Single points on those structures in def2-TZVPD, with no counterpoise correction. ωB97M-V is the main method, and each molecule has the spin that is lowest in it. Open shells are unrestricted, and so is a singlet saddle, pair's complex or molecule with a partly filled d shell, where ωB97X-D3(BJ) finds that lower. Those states were tested for stability only in that functional, from which the others start. The d⁰ molecules of Cr, Ru and Os were tested too, unless a doubt says otherwise, but are taken as open shells only where all four functionals prefer that by 8 kJ/mol or more, since exact exchange favours it. Other singlet molecules are restricted and untested. r²SCAN has no exact exchange, and usually puts barriers too low. Spin–orbit coupling is left out, but for the levels of free O, OH and halogen atoms, which are from separate first-order PBE0 runs in our DFT code.", "CCSD(T)": "On restricted Hartree–Fock orbitals with a frozen core, in def2-TZVPP, plus MP2's change on going to def2-QZVPP. It isn't extrapolated to a complete basis. Transition metals' outer s and p shells, and the d shells of Ga to Br and In to I, are correlated in these valence bases with no counterpoise correction, which overbinds their saddles and complexes (by up to 26 kJ/mol, or 39%, in a few tests in MP2).", "thermal_terms": "Ideal gases at 1 bar, of rigid rotors with unscaled harmonic vibrations, each in one conformer. The entropy of modes under about 100 cm⁻¹ is damped by Grimme's formula. All the methods share these terms.", "rates": "Transition-state theory from the free reactants over each saddle, with Eckart's tunnelling. That is in series with their meeting, as hard spheres 5 Å across, and with the products' parting, by detailed balance with such a meeting (or for a single product, with its falling apart at kT/h). They're forward rates, in the limit of high pressure, with any complex in a steady state. An error of 10 kJ/mol changes one eightfold at 300 °C. The shared entropies' error can be tenfold too, and isn't in the spread."}, "known_errors": ["Against measurements on small molecules, ωB97M-V missed three of our five marks. Its reaction enthalpies are off by 7 kJ/mol on average (8%) in 27 cases with no transition metal, which passed, and by 20 (24%) in 14 with one, which missed. Its 16 rates of abstraction are off threefold on average, which passed. Its 12 other rates are off twentyfold, and their changes between like cases by 106%, which missed. The worst are its only two of transition metals: Ti(NMe2)4 with NH3 is ten million times too slow, for no known reason, and Fe(CO)4 with H2, which changes spin, 20,000 times too fast. Its 20 activation energies are off by 7 kJ/mol (42%), which missed. In that order CCSD(T), which lacks that Ti case, is off by 6%, 16%, elevenfold, eightfold and 21%. Four more cases have no calculated rate. Nearly all the rates are of silanes and germanes, and none is of Mo, W, Ru, Rh or Ir, nor of an exchange between centres, a silylation, an addition to an oxo or a transfer of O.", "In 47 random cases with a rate, most of them small, a separate search from other random starts gave one over ten times higher in 1 (2%), by 300,000 times, and over ten times lower in 2.", "DFT refines only the potential's lowest saddle for a stage, unless that fails. "], "molecules": {"SiCl(CH3)(OH)2": {"spin": "singlet", "reacting_bonds": ["Si–C 1.84 Å, order 1.17"], "charges_e": ["Si +0.48"], "dipole_D": 0.97, "symmetry_number": 1}, "H2O": {"spin": "singlet", "reacting_bonds": ["H–O 0.96 Å, order 1.00"], "dipole_D": 2.05, "symmetry_number": 2}, "SiCl(OH)3": {"spin": "singlet", "reacting_bonds": ["Si–O 1.62 Å, order 1.29"], "charges_e": ["Si +0.52"], "dipole_D": 0.68, "symmetry_number": 3}, "CH4": {"spin": "singlet", "reacting_bonds": ["H–C 1.10 Å, order 1.00"], "dipole_D": 0.0, "symmetry_number": 12}}, "reaction_enthalpy_at_298_K_kJ_mol": {"ωB97M-V": -102.7, "PW6B95-D3(BJ)": -105.2, "PBE0-D3(BJ)": -96.9, "r²SCAN-D4": -107.1, "CCSD(T)": -105.0, "range": "10.2 kJ/mol, 10% of their mean size", "signs": "agree"}, "of_which_zero_point_kJ_mol": 2.0, "reaction_entropy_at_298_K_J_mol_K": -19.0, "ωB97M-V_reaction_free_energy_at_1_bar_kJ_mol": {"100 °C": -95.5, "200 °C": -93.4, "300 °C": -91.1, "400 °C": -88.8}, "paths": [{"whole_spin": "singlet", "tries": 312, "path": "The lowest found. A lower one may exist.", "stages": [{"saddle_between": "the reactants' complex and the products' complex, by descents in DFT", "imaginary_mode_cm-1": "1171i", "enthalpy_over_the_free_reactants_at_298_K_kJ_mol": {"ωB97M-V": 153.4, "PW6B95-D3(BJ)": 151.4, "PBE0-D3(BJ)": 144.4, "r²SCAN-D4": 135.6, "CCSD(T)": 163.7, "range": "28.1 kJ/mol, 19% of their mean size", "signs": "agree"}, "of_which_zero_point_kJ_mol": 4.8, "entropy_at_298_K_J_mol_K": -179.9, "parting": ["Si–C 2.12 Å, order 0.66", "H–O 1.30 Å, order 0.35"], "forming": ["Si–O 1.80 Å, order 0.88", "H–C 1.32 Å, order 0.46"], "other_bonds_between_the_two": ["Si–H 1.78 Å, order 0.16"], "charge_on_the_first_reactants_atoms_e": -0.04, "structure_Å": "C 0.00 0.00 0.00; H 0.38 0.71 0.74; H -1.09 -0.06 0.03; H 0.28 0.41 -0.99; Si 0.52 -1.75 1.07; O -0.38 -3.11 0.78; H -1.09 -3.24 1.42; O 1.89 -1.64 1.97; H 1.72 -1.39 2.88; Cl -0.80 -1.03 2.66; O 1.46 -2.04 -0.44; H 1.16 -2.84 -0.90; H 0.72 -0.97 -0.52"}], "lowest_complexes_found": [{"what": "the reactants' complex", "enthalpy_over_the_free_reactants_at_298_K_kJ_mol": {"ωB97M-V": -27.5, "PW6B95-D3(BJ)": -25.2, "PBE0-D3(BJ)": -28.6, "r²SCAN-D4": -29.8, "range": "4.6 kJ/mol, 17% of their mean size", "signs": "agree"}, "entropy_at_298_K_J_mol_K": -134.4, "parting": ["Si–C 1.84 Å, order 1.17", "H–O 0.97 Å, order 0.97"], "forming": ["Si–O 3.39 Å, order 0.05", "H–C 4.60 Å, order 0.00"], "charge_on_the_first_reactants_atoms_e": -0.05}]}], "rates": {"°C": [100, 200, 300, 400], "log10_rate_constant_cm3_per_molecule_and_s": {"ωB97M-V": [-36.8, -32.3, -29.3, -27.1], "PW6B95-D3(BJ)": [-36.6, -32.1, -29.1, -27.0], "PBE0-D3(BJ)": [-35.6, -31.3, -28.5, -26.4], "r²SCAN-D4": [-34.3, -30.3, -27.7, -25.7], "CCSD(T)": [-38.3, -33.4, -30.2, -27.9], "range": [4.0, 3.1, 2.5, 2.2]}, "ωB97M-V_log10_chance_per_collision": [-27.6, -23.1, -20.1, -18.0], "ωB97M-V_limited_at_300_°C_by": "a saddle", "ωB97M-V_tunnelling_factor_at_the_highest_saddle": [2.8, 1.8, 1.5, 1.3]}, "doubts": ["Some of these results are doubtful; see the notes after them."], "notes_on_the_results": {"doubts": ["DFT didn't confirm the potential's lowest saddle for a stage of the singlet path, so the one given is from its next, which was up to 39 kJ/mol higher."]}, "run_times": ["search over shapes, conformers and spins, with the learned potential OrbMol-v2, 4 runs (3 to 10 atoms): 9 to 30 s each on 4 vCPUs (AMD EPYC, Intel Xeon).", "ωB97X-D3(BJ) relaxations and vibrations, and single points in four functionals, in PySCF, 2 runs (8 to 10 atoms): 142 to 154 s each on 8 vCPUs (AMD EPYC).", "ωB97X-D3(BJ) relaxations and vibrations, and single points in four functionals, in PySCF, 2 runs (3 to 5 atoms): 15 to 18 s each on 4 vCPUs (AMD EPYC).", "search for a reaction's path, with the learned potential OrbMol-v2, 2 runs (13 atoms): 272 to 510 s each on 16 vCPUs (AMD EPYC, Intel Xeon).", "ωB97X-D3(BJ) saddle search and vibrations, and single points in four functionals, in PySCF (13 atoms): 2,234 s on 8 vCPUs (AMD EPYC).", "ωB97X-D3(BJ) relaxation of a complex, its vibrations, and single points in four functionals, in PySCF (13 atoms): 623 s on 8 vCPUs (AMD EPYC).", "CCSD(T) in a triple-zeta basis, and MP2 in that and a quadruple-zeta one, in PySCF (13 atoms): 627 s on 16 vCPUs (AMD EPYC).", "CCSD(T) in a triple-zeta basis, and MP2 in that and a quadruple-zeta one, in PySCF, 2 runs (8 to 10 atoms): 360 to 617 s each on 8 vCPUs (AMD EPYC).", "CCSD(T) in a triple-zeta basis, and MP2 in that and a quadruple-zeta one, in PySCF, 2 runs (3 to 5 atoms): 5 to 7 s each on 4 vCPUs (AMD EPYC)."]}